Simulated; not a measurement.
{"solid": "Ta5B6", "about": "A crystal that was tested as a rival to conductors in their atomic layer deposition. It may be unstable, or no solid at these temperatures. It was relaxed from a database's structure, with no shaking. No other forms were searched, so this needn't be the lowest or the usual one.", "method": "Plane-wave PAW DFT, with no Hubbard U or spin–orbit coupling. rev-vdW-DF2 made the structures, and the other functionals are single points on those. Each energy had a search for lower electronic states, and is extrapolated to no smearing. optB88-vdW is close kin to rev-vdW-DF2, so their agreement shows little, and RPBE has no dispersion, which leaves layered and molecular crystals strained or unbound. Every functional's thermal terms come from rev-vdW-DF2's harmonic phonons (by phonopy), at a fixed volume, with no electronic, magnetic or configurational entropy. Melting, sublimation and other changes of phase are ignored.", "lab_check": "This sort of solid hasn't been checked against measurements here.", "formation_in_eV_an_atom": {"from": "solid Ta and α-boron", "static_energy": {"rev-vdW-DF2": -0.789, "r²SCAN+rVV10": -0.863, "optB88-vdW": -0.736, "RPBE": -0.783}, "agreement_on_that": "The methods agree on the sign, and range over 0.13 eV an atom, or 16% of their mean.", "enthalpy_at_298_K": {"rev-vdW-DF2": -0.799, "r²SCAN+rVV10": -0.873, "optB88-vdW": -0.746, "RPBE": -0.793}, "free_energy_at_200_°C": {"rev-vdW-DF2": -0.78, "r²SCAN+rVV10": -0.854, "optB88-vdW": -0.727, "RPBE": -0.774}, "free_energy_at_300_°C": {"rev-vdW-DF2": -0.777, "r²SCAN+rVV10": -0.851, "optB88-vdW": -0.724, "RPBE": -0.77}, "free_energy_at_400_°C": {"rev-vdW-DF2": -0.774, "r²SCAN+rVV10": -0.847, "optB88-vdW": -0.721, "RPBE": -0.767}}, "in_rev-vdW-DF2": {"space_group": "Cmmm (65)", "volume_in_Å³_an_atom": 10.67, "shortest_distances_in_Å": {"B–B": 1.796, "B–Ta": 2.366, "Ta–Ta": 2.908}, "structure": {"cell": {"a_Å": 3.144, "b_Å": 3.294, "c_Å": 11.447, "alpha": 90.0, "beta": 82.107, "gamma": 90.0}, "fractional_positions": "Ta 0.8057 0.5000 0.3885; Ta 0.1943 0.5000 0.6115; Ta 0.6145 0.0000 0.7710; Ta 0.3855 0.0000 0.2290; Ta 0.0000 0.0000 0.0000; B 0.5396 0.5000 0.9208; B 0.4604 0.5000 0.0792; B 0.7267 0.0000 0.5465; B 0.2733 0.0000 0.4535; B 0.9176 0.5000 0.1648; B 0.0824 0.5000 0.8352"}, "phonons": {"atoms_in_the_supercell": 88, "highest_in_cm⁻¹_with_no_LO–TO_splitting": 772, "zero_point_energy_in_eV_an_atom": 0.073, "entropy_at_298_K_in_J/K_a_mole_of_formula_units": 198.5}}, "run_times": ["rev-vdW-DF2 relaxation of a crystal (11 atoms): 34 s on 16 vCPUs (AMD EPYC).", "rev-vdW-DF2 single point, with a search for lower electronic states (11 atoms): 49 s on 16 vCPUs (AMD EPYC).", "r²SCAN+rVV10 single point, with a search for lower electronic states (11 atoms): 78 s on 16 vCPUs (AMD EPYC).", "optB88-vdW single point, with a search for lower electronic states (11 atoms): 72 s on 16 vCPUs (AMD EPYC).", "RPBE single point, with a search for lower electronic states (11 atoms): 43 s on 16 vCPUs (AMD EPYC).", "rev-vdW-DF2 forces for phonopy's finite displacements, in the DFT code (88 atoms): 636 s on 16 vCPUs (AMD EPYC)."]}